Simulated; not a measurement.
{"property": "how strain changes a point defect's energies", "host": "β-Ga2O3", "formula": "Ga2O3", "defect": "Ca on a site of Ga paired with Mg on a site of Ga", "symbol": "Ca_Ga–Mg_Ga", "method": "Plane-wave PAW DFT, in a supercell of 170 sites with one k-point away from Γ, Gaussian smearing of 0.01 eV and no symmetry, at 0 K and without vibrations, dispersion or spin–orbit coupling. Each charge starts from its own lowest site, structure and spin, which a search of many sites, rebonded shapes and random moves had found in r²SCAN and HSE06, without strain and with an older build. HSE06 relaxed the atoms to 0.005 eV/Å without strain, and to 0.01 at each strain of the series. DD-r²SCAN, r²SCAN and HSEsol each moved the atoms again, without strain. Each method has its own lattice and elastic constants, and its cutoff's middle is 510 eV in HSE06, 570 eV in DD-r²SCAN, 570 eV in r²SCAN and 570 eV in HSEsol. DD-r²SCAN is a dielectric-dependent global hybrid on r²SCAN, whose 26.5% of exact exchange is the inverse of r²SCAN's optical permittivity. G₀W₀ gives only the slope of the host's gap, on r²SCAN's orbitals and lattice and among 4×2×2 k-points, and warned that its gap or screening isn't converged. Each relaxed cell was searched for lower electronic states, with an open shell's net spin held. A strained one starts from the unstrained structure and magnetic order, so another form may come lower under strain. Dipoles come from the stress less the perfect supercell's, averaged over the defect's own symmetry. Charged formation energies have Kumagai and Oba's correction, with r²SCAN's static permittivity and its slope in the strain. Their dipoles take the band edge's own slope, in place of the program's estimated offset.", "known_error": "Against measurements, and as a share of their mean size, HSE06 missed the volumes of 12 dopants in Si, Ge, GaAs and diamond by 20% on average, the pressure shifts of 16 levels in Si, Ge, GaAs and InP by 19%, and the traceless dipoles of 6 defects in Si and diamond by 26%, with every clear sign right. Most of those levels' shifts are largely the band's own. No other host was checked, and so no oxide or nitride.", "definitions": "Strain and stress are positive in tension. The conventional cell's a lies along x and its b in the plane of x and y, and tensors are listed as xx, yy, zz, yz, xz and xy. The elastic dipole is minus the formation energy's slope in the strain, with the atoms' chemical potentials fixed. The relaxation volume is that energy's slope in the pressure, where 1 Å³ is 6.24 meV/GPa. It's the crystal's change of volume at a fixed number of sites. An atom's listed neighbours are only its nearest, and may leave out bonds that are over about a tenth longer. A charged defect's values depend on where its electrons go, and have the Fermi level tied to the valence band's top unless they name the conduction band. Where a strain splits either edge, dipoles and slopes take its mean, while the series takes the highest valence state and the lowest conduction one. Under biaxial strain the crystal is a film on the named plane with a free face, and under uniaxial stress a bar along the named direction with free sides, both by linear elasticity. The values hold only for the printed form and its copies under the host's symmetry. Any form on an unlike site or along an unlike bond wasn't strained, though it can lie close in energy and have slopes of the other sign.", "notes": ["At the charge -1: In the search this pair lay above its separated parts at every Fermi level, so it isn't bound, and would last only while they can't move.", "At the charge -2: In the search this pair lay above its separated parts at every Fermi level, so it isn't bound, and would last only while they can't move.", "By the search it can also take the charge +1, at which it wasn't strained.", "All the methods share a supercell and k-point that needn't have the host's symmetry. Where an unpaired electron has nearly equal orbitals to choose from, that can pick one or turn the dipole.", "r²SCAN has no value for the charge -1, since its spin was shared out differently."], "host_crystal": {"space_group": "C2/m", "a_b_c_Å": {"HSE06": [12.279, 3.042, 5.808], "DD-r²SCAN": [12.163, 3.017, 5.77], "r²SCAN": [12.256, 3.04, 5.809], "HSEsol": [12.166, 3.019, 5.764]}, "β_in_HSE06_degrees": 103.8, "volume_per_atom_Å3": {"HSE06": 10.53, "DD-r²SCAN": 10.28, "r²SCAN": 10.51, "HSEsol": 10.28}, "bulk_modulus_GPa": {"HSE06": 181, "DD-r²SCAN": 197, "r²SCAN": 181, "HSEsol": 190}, "elastic_constants_in_HSE06_GPa": {"C11": 246, "C12": 127, "C13": 135, "C15": -19, "C22": 357, "C23": 81, "C25": 14, "C33": 358, "C35": 8, "C44": 52, "C46": 18, "C55": 76, "C66": 99}, "band_gap_eV": {"HSE06": 4.19, "DD-r²SCAN": 5.74, "r²SCAN": 3.02, "HSEsol": 4.31}, "gap_under_pressure_meV_per_GPa": {"HSE06": 46.3, "DD-r²SCAN": 44.7, "r²SCAN": 45.0, "HSEsol": 44.4, "G₀W₀": 53.8}, "dipole_to_add_per_unit_charge_for_the_conduction_band_in_HSE06_eV": [8.4, 7.8, 9.0, 0.0, -0.6, 0.0]}, "states": [{"charge": 0, "net_spin_μB": 0, "structure_in_HSE06": {"point_group_within_0.1_Å": "1", "in_words": "One Ca has 6 O at 2.17 to 2.33 Å and 2 Ga at 3.12 to 3.13 Å, and lies 0.19 Å from a site of Ga, which in the perfect crystal has 6 neighbours at a mean 2.00 Å. One Mg has 3 O at 1.89 to 1.91 Å and 1 O at 2.11 Å, and lies 0.19 Å from a site of Ga, which in the perfect crystal has 4 neighbours at a mean 1.84 Å. The host's other largest moves are O by 0.74 Å, O by 0.61 Å, O by 0.37 Å and O by 0.34 Å.", "nearest_atoms_Å": ["Mg -1.57 -0.80 -0.20", "Ca 1.56 0.80 0.20", "O -1.84 -0.69 -2.07", "O -0.39 -2.27 0.05", "O -2.90 -0.68 1.17", "O -0.69 0.87 0.74", "O 1.95 2.62 -0.93", "O 1.98 -1.00 -0.93", "O 3.58 0.81 1.14", "O 1.40 -0.86 1.79", "O 1.40 2.50 1.79", "O -0.87 0.86 2.19", "Ga 1.50 -2.31 0.33", "Ga 1.52 3.93 0.34"]}, "Bader_charges_and_volumes_in_HSE06": "Ca +1.58 e and 10.6 Å³; Mg +1.74 e and 5.1 Å³; the perfect host's Ga +2.01 e and 7.7 Å³; the perfect host's O -1.34 e and 12.4 Å³", "elastic_dipole_eV": {"HSE06": [24.3, 21.6, 6.9, 0.8, -3.0, -1.0], "DD-r²SCAN": [25.4, 22.7, 7.6, 0.9, -3.6, -1.1], "r²SCAN": [23.6, 21.3, 6.8, 0.8, -3.3, -1.0], "HSEsol": [24.0, 21.3, 7.3, 1.0, -3.5, -1.0]}, "relaxation_volume_Å3": {"HSE06": 16.5, "DD-r²SCAN": 16.0, "r²SCAN": 16.2, "HSEsol": 15.7}, "slopes_of_the_formation_energy": {"meV_per_%_of_biaxial_strain": {"(0 0 1)": {"HSE06": -413, "DD-r²SCAN": -428, "r²SCAN": -401, "HSEsol": -401}}, "meV_per_%_of_strain_under_uniaxial_stress": {"[1 0 0]": {"HSE06": -147, "DD-r²SCAN": -152, "r²SCAN": -140, "HSEsol": -143}}}}, {"charge": -1, "net_spin_μB": 1, "structure_in_HSE06": {"point_group_within_0.04_Å": "1", "in_words": "One Mg has 6 O at 1.98 to 2.19 Å, and lies on a site of Ga, which in the perfect crystal has 6 neighbours at a mean 2.00 Å. One Ca has 6 O at 2.17 to 2.33 Å, 2 Ga at 3.07 to 3.10 Å and 1 Mg at 3.10 Å, and lies on a site of Ga, which in the perfect crystal has 6 neighbours at a mean 2.00 Å. The host's other largest moves are O by 0.31 Å. The largest moments, in μB, are 0.81 on O.", "nearest_atoms_Å": ["Ca -0.89 -0.72 -1.04", "Mg 0.89 0.72 1.04", "O 2.82 0.81 1.50", "O 1.19 -0.84 -0.23", "O -1.04 1.03 0.49", "O 0.45 -0.81 2.29", "O 0.59 2.39 2.34", "O -3.03 -0.73 -1.40", "O 1.04 2.43 -0.32", "O -0.41 1.05 -2.27", "O -0.42 -2.51 -2.26", "O -1.01 -2.46 0.49", "Ga -0.88 2.35 -0.99", "Ga -0.87 -3.82 -0.99"]}, "Bader_charges_and_volumes_in_HSE06": "Mg +1.75 e and 4.5 Å³; Ca +1.58 e and 10.4 Å³", "elastic_dipole_eV": {"HSE06": [18.5, 21.9, 17.7, -0.9, 1.1, -1.3], "DD-r²SCAN": [19.6, 23.8, 19.1, -1.0, 1.0, -1.3], "HSEsol": [18.3, 22.1, 17.7, -1.0, 1.0, -1.4]}, "relaxation_volume_Å3": {"HSE06": 17.1, "DD-r²SCAN": 16.8, "HSEsol": 16.3}, "relaxation_volume_with_the_Fermi_level_at_the_conduction_band_Å3": {"HSE06": 9.7, "DD-r²SCAN": 9.7, "HSEsol": 9.1}, "slopes_of_the_formation_energy": {"meV_per_%_of_biaxial_strain": {"(0 0 1)": {"HSE06": -298, "DD-r²SCAN": -316, "HSEsol": -293}}, "meV_per_%_of_strain_under_uniaxial_stress": {"[1 0 0]": {"HSE06": -68, "DD-r²SCAN": -69, "HSEsol": -66}}}}, {"charge": -2, "net_spin_μB": 0, "structure_in_HSE06": {"point_group_within_0.1_Å": "1", "in_words": "One Mg has 6 O at 2.01 to 2.19 Å, and lies on a site of Ga, which in the perfect crystal has 6 neighbours at a mean 2.00 Å. One Ca has 6 O at 2.17 to 2.32 Å and 2 Ga at 3.07 to 3.09 Å, and lies on a site of Ga, which in the perfect crystal has 6 neighbours at a mean 2.00 Å. The host's other largest moves are O by 0.33 Å and O by 0.32 Å.", "nearest_atoms_Å": ["Ca -0.86 -0.76 -1.08", "Mg 0.87 0.76 1.08", "O 2.84 0.76 1.45", "O 0.51 2.37 2.28", "O 0.45 -0.85 2.28", "O -1.06 0.95 0.41", "O 1.20 -0.85 -0.24", "O -3.01 -0.77 -1.42", "O 1.04 2.40 -0.36", "O -0.39 1.01 -2.31", "O -0.41 -2.56 -2.30", "O -1.00 -2.49 0.46", "Ga -0.86 2.31 -1.01", "Ga -0.86 -3.85 -1.01"]}, "Bader_charges_and_volumes_in_HSE06": "Mg +1.75 e and 4.5 Å³; Ca +1.58 e and 10.3 Å³", "elastic_dipole_eV": {"HSE06": [18.5, 21.6, 16.5, 0.1, 0.3, -0.9], "DD-r²SCAN": [19.3, 23.2, 17.8, 0.0, 0.0, -0.9], "r²SCAN": [18.5, 21.6, 16.0, 0.1, 0.3, -0.8], "HSEsol": [18.4, 21.8, 16.6, 0.0, 0.2, -0.9]}, "relaxation_volume_Å3": {"HSE06": 16.7, "DD-r²SCAN": 16.3, "r²SCAN": 16.6, "HSEsol": 15.9}, "relaxation_volume_with_the_Fermi_level_at_the_conduction_band_Å3": {"HSE06": 1.9, "DD-r²SCAN": 1.9, "r²SCAN": 2.1, "HSEsol": 1.7}, "slopes_of_the_formation_energy": {"meV_per_%_of_biaxial_strain": {"(0 0 1)": {"HSE06": -301, "DD-r²SCAN": -313, "r²SCAN": -300, "HSEsol": -296}}, "meV_per_%_of_strain_under_uniaxial_stress": {"[1 0 0]": {"HSE06": -69, "DD-r²SCAN": -69, "r²SCAN": -71, "HSEsol": -68}}}}], "levels": [{"transition": "(0/-1)", "notes": ["These charges' lowest forms are different centres, on unlike sites, along unlike axes or with their parts exchanged. So this level and its shifts hold only if the defect can move from one to the other."], "above_the_valence_band_eV": {"HSE06": 1.04, "DD-r²SCAN": 1.42, "HSEsol": 1.19}, "growth_of_its_distance_from_the_valence_band_meV_per_GPa": {"HSE06": 4, "DD-r²SCAN": 5, "HSEsol": 3}, "growth_of_its_distance_from_the_conduction_band_meV_per_GPa": {"HSE06": 43, "DD-r²SCAN": 40, "HSEsol": 41}}, {"transition": "(-1/-2)", "above_the_valence_band_eV": {"HSE06": 1.15, "DD-r²SCAN": 1.93, "HSEsol": 1.08}, "growth_of_its_distance_from_the_valence_band_meV_per_GPa": {"HSE06": -2, "DD-r²SCAN": -4, "HSEsol": -2}, "growth_of_its_distance_from_the_conduction_band_meV_per_GPa": {"HSE06": 49, "DD-r²SCAN": 48, "HSEsol": 46}}], "agreement_of_the_methods": "Each of the defect's volumes and slopes has 3 to 4 methods. Of the 14 that aren't close to zero, they agree on every sign, and their range is a median 6% of the largest size. They agree on the order of the charges' volumes.", "series_in_HSE06": {"hydrostatic_pressure": {"volume_change_%": [-1.5, 0.0, 1.5], "pressure_GPa": [2.8, 0.0, -2.63], "band_gap_eV": [4.316, 4.19, 4.065], "charge_0": {"change_in_formation_energy_meV": [278, 0, -281], "mean_distance_from_Ca_to_its_6_nearest_O_Å": [2.246, 2.255, 2.264], "mean_distance_from_Mg_to_its_4_nearest_O_Å": [1.944, 1.955, 1.965]}, "charge_-1": {"change_in_formation_energy_meV": [290, 0, -292], "mean_distance_from_Mg_to_its_6_nearest_O_Å": [2.054, 2.067, 2.081], "mean_distance_from_Ca_to_its_6_nearest_O_Å": [2.234, 2.245, 2.256]}, "charge_-2": {"change_in_formation_energy_meV": [284, 0, -286], "mean_distance_from_Mg_to_its_6_nearest_O_Å": [2.061, 2.074, 2.088], "mean_distance_from_Ca_to_its_6_nearest_O_Å": [2.229, 2.24, 2.251]}, "(0/-1)_between_different_centres_above_the_valence_band_eV": [1.057, 1.044, 1.034], "(-1/-2)_above_the_valence_band_eV": [1.147, 1.152, 1.158]}, "biaxial_strain_on_(0 0 1)": {"strain_%": [-2.0, -1.0, 0.0, 1.0, 2.0], "stress_GPa": [-7.17, -3.62, 0.0, 3.62, 7.17], "volume_change_per_unit_strain": 1.39, "band_gap_eV": [4.386, 4.293, 4.19, 4.038, 3.861], "rise_of_the_valence_top_beyond_its_mean_slope_meV": [-2, -1, 0, 41, 98], "charge_0": {"change_in_formation_energy_meV": [782, 403, 0, -422, -863], "mean_distance_from_Ca_to_its_6_nearest_O_Å": [2.233, 2.243, 2.255, 2.267, 2.28], "mean_distance_from_Mg_to_its_4_nearest_O_Å": [1.948, 1.95, 1.955, 1.961, 1.97]}, "charge_-1": {"change_in_formation_energy_meV": [568, 293, 0, -349, -728], "mean_distance_from_Mg_to_its_6_nearest_O_Å": [2.04, 2.053, 2.067, 2.082, 2.097], "mean_distance_from_Ca_to_its_6_nearest_O_Å": [2.222, 2.233, 2.245, 2.258, 2.272]}, "charge_-2": {"change_in_formation_energy_meV": [574, 297, 0, -394, -832], "mean_distance_from_Mg_to_its_6_nearest_O_Å": [2.047, 2.06, 2.074, 2.089, 2.105], "mean_distance_from_Ca_to_its_6_nearest_O_Å": [2.215, 2.227, 2.24, 2.253, 2.266]}, "(0/-1)_between_different_centres_above_the_valence_band_eV": [0.83, 0.935, 1.044, 1.118, 1.18], "(-1/-2)_above_the_valence_band_eV": [1.158, 1.156, 1.152, 1.107, 1.047], "notes": ["At +1% and +2%, the two levels of the charge -1 are in reverse order, so these forms give it no stable range there, though another of its centres might."]}, "uniaxial_stress_along_[1 0 0]": {"strain_%": [-1.0, 0.0, 1.0], "stress_GPa": [-1.6, 0.0, 1.59], "volume_change_per_unit_strain": 0.39, "band_gap_eV": [4.221, 4.19, 4.157], "charge_0": {"change_in_formation_energy_meV": [146, 0, -147], "mean_distance_from_Ca_to_its_6_nearest_O_Å": [2.253, 2.255, 2.257], "mean_distance_from_Mg_to_its_4_nearest_O_Å": [1.955, 1.955, 1.954]}, "charge_-1": {"change_in_formation_energy_meV": [68, 0, -71], "mean_distance_from_Mg_to_its_6_nearest_O_Å": [2.065, 2.067, 2.07], "mean_distance_from_Ca_to_its_6_nearest_O_Å": [2.243, 2.245, 2.247]}, "charge_-2": {"change_in_formation_energy_meV": [70, 0, -76], "mean_distance_from_Mg_to_its_6_nearest_O_Å": [2.072, 2.074, 2.077], "mean_distance_from_Ca_to_its_6_nearest_O_Å": [2.237, 2.24, 2.242]}, "(0/-1)_between_different_centres_above_the_valence_band_eV": [0.967, 1.044, 1.121], "(-1/-2)_above_the_valence_band_eV": [1.154, 1.152, 1.148]}}, "run_times": ["HSE06 relaxation and search for lower states of the perfect supercell, in the DFT code (170 atoms): 29 s on one H200.", "HSE06 relaxation and search for lower states, in the DFT code, 3 runs (170 atoms): 31 to 45 s each on one H100.", "HSE06 relaxations and searches for lower states under strain of the perfect supercell, in the DFT code, 2 runs (170 atoms): 53 to 57 s each on one H200.", "HSE06 relaxations and searches for lower states under strain of the perfect supercell, in the DFT code (170 atoms): 91 s on one H100.", "HSE06 relaxations and searches for lower states under strain, in the DFT code, 3 runs (170 atoms): 197 to 271 s each on one H100.", "DD-r²SCAN relaxation and search for lower states of the perfect supercell, in the DFT code (170 atoms): 42 s on one H200.", "DD-r²SCAN relaxation and search for lower states, in the DFT code, 3 runs (170 atoms): 45 to 55 s each on one H100.", "r²SCAN relaxation and search for lower states of the perfect supercell, in the DFT code (170 atoms): 139 s on 8 vCPUs (AMD EPYC).", "r²SCAN relaxation and search for lower states, in the DFT code, 3 runs (170 atoms): 248 to 1,143 s each on 8 vCPUs (AMD EPYC 9755).", "HSEsol relaxation and search for lower states of the perfect supercell, in the DFT code (170 atoms): 41 s on one H100.", "HSEsol relaxation and search for lower states, in the DFT code, 3 runs (170 atoms): 42 to 59 s each on one H100."]}